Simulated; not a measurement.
{"formula": "Nb3O5", "space_group": "Cc", "property": "band gap", "method": {"name": "HSE06, without phonons or spin–orbit coupling", "program": "dft", "known_error": "We have no test on such magnets, and in our tests on 44 magnetic insulators of 3d metals HSE06 missed the measured gap by 0.7 eV on average."}, "notes": ["Whether the gap is direct is judged in the zone of the magnetic cell, which is twice as large as the crystal's primitive cell and folds its bands.", "An atomic sphere holds only a third to three quarters of a 4d or 5d ion's spin.", "The remaining notes are on the crystal's structure and ground state.", "r²SCAN can choose the wrong magnetic order, or give one to a crystal that really has none."], "caution": "Some of these results are doubtful; see the notes after them.", "structure": {"cell": {"a": 10.638, "b": 5.107, "c": 7.794, "beta": 116.32}, "sites": [["Nb", "4a", 0, 0.0205, 0], ["Nb", "4a", 0.1033, 0.4645, 0.1779], ["Nb", "4a", 0.2176, 0.0091, 0.3718], ["O", "4a", 0.0056, 0.1523, 0.2572], ["O", "4a", 0.1104, 0.3185, 0.9321], ["O", "4a", 0.1991, 0.1718, 0.6224], ["O", "4a", 0.3054, 0.3452, 0.3462], ["O", "4a", 0.4191, 0.1577, 0.0308]], "relaxed_in": "r²SCAN", "starting_structure": "a guess, made by putting other elements into another crystal's structure, and relaxing or resizing it with learned potentials"}, "values": {"band_gap_eV": 0.74, "gap_type": "indirect", "least_direct_gap_eV": 0.81, "sizes_of_the_largest_moments_within_atomic_spheres_μB": {"Nb": 0.29}}, "ground_state": {"method": "r²SCAN", "program": "dft", "energy_above_hull_meV_per_atom": 116, "band_gap_eV": 0.19, "magnetic_order": "antiferromagnetic"}, "notes_on_the_results": {"notes": ["HSE06 can hold up moments and open a false gap in a compound of a 4d or 5d metal that is really a metal, as many ruthenates and molybdates are.", "The remaining notes are on the crystal's structure and ground state.", "Another structure of this formula, one built by analogy in space group P2_1/c, lies 30 meV per atom below the crystal."]}, "run_times": {"this_property": ["HSE06 single point with band energies, 3 runs (32 atoms, 24 k-points, spin-polarised): from 2.8 min (bands at 5 k-points) to 3.2 min (bands at 8 k-points) on 16 vCPUs (AMD EPYC), summing to 9.0 min.", "PBEsol+U single point, 2 runs (32 atoms, 9 k-points, spin-polarised): 13 to 16 s each on 4 vCPUs (AMD EPYC).", "PBEsol+U search for the lowest filling of the orbitals (32 atoms, 9 k-points, spin-polarised, light settings): 2.5 min on 4 vCPUs (AMD EPYC).", "HSE06 single point with band energies (32 atoms, 24 k-points, bands at 8 k-points, spin-polarised): 14 min on 16 vCPUs (AMD EPYC).", "Together these used 6.4 vCPU-hours."]}}